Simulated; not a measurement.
{"subject": "a clean grain boundary", "material": "WSi2 (C11b)", "boundary": "(118)[1-10] symmetric tilt boundary", "method": "Plane-wave PAW DFT in our DFT code, at 0 K, without vibrations or spin–orbit coupling. The cell is a periodic bicrystal of 84 atoms, with two equivalent boundaries about 13 Å apart. r²SCAN relaxed its atoms (to 0.01 eV/Å, from a shaken start in place of the program's test for saddles) and its third vector, with the other two held at r²SCAN's bulk lattice. The boundary's energy is the bicrystal's excess over the perfect crystal, on the same k-points in the plane. The work of separation is the energy to part one boundary into two faces in the same repeat, so it has no plastic work and no larger reconstruction. The faces are as the cut leaves them, and may keep part of the boundary. r²SCAN relaxed the faces on a coarser mesh, and their energy is on the bicrystal's. The values in PBEsol and RPBE are single points on r²SCAN's structures, scaled evenly to each method's own bulk volume. The bicrystal's mesh has 80 k-points, a Gaussian smearing of 0.15 eV is extrapolated to none, and the smooth cutoff's middle is 450 eV in r²SCAN, 450 eV in PBEsol and 450 eV in RPBE. The search for lower electronic states was on for these energies.", "search": "Potentials only proposed the structures. 871 trials, many with annealing, varied the grains' slide and the boundary's number of atoms, in repeats of up to 2 coincidence cells, at the crystal's own composition. Most ran on the learned potential NEP89, and the learned potential PET-MAD ranked the best. The first two searches, which were independent, ended on the same energy. r²SCAN relaxed 6 candidates, and this is the lowest that ended soundly, or the simplest within 0.003 J/m² plus 0.7% of it. The cut is the weakest that the potential found among 79 flat and wavy ones, with the two weakest compared in r²SCAN.", "lab_check": "Our energies of conducting compounds' boundaries have no lab check, as we found no usable measurement.", "our_tests": "These are of samples from all our crystals. Of 62 boundaries searched again, about three times as long and from other seeds, 4 fell by 3 to 5% in energy and no other by over 1%. In 30, grains 1.7 times as thick changed the energy by 1.3% on average (at most 6.5%), and the excess volume by 0.03 Å (10% of its mean). Relaxing 13 again, with no symmetry and the program's own tolerances and test for saddles, left 12 within 0.5%, while one grain of the other transformed. On six, VASP's r²SCAN was within 3% of our DFT code's in the work of separation, and in the energy within 4%, or 0.003 J/m² for a twin of 0.02.", "doubts": ["Its work of separation is an upper bound, as a larger repeat or a further search may find a weaker cut."], "geometry": {"relation": "The upper grain is the lower one turned by 180° about the boundary's normal.", "disorientation_deg": 47, "lower_grain's_directions": {"x": "[1-10]", "y": "[44-1]"}, "r²SCAN_lattice_constants_A": [3.212, 3.212, 7.804], "in_series": ["symmetric tilt about [1-10], at 47° (the tilt angle, which is 0° on (001))"]}, "boundary_energy_J_m2": {"r²SCAN": 2.327, "PBEsol": 2.252, "RPBE": 2.04}, "work_of_separation_J_m2": {"r²SCAN": 3.17, "PBEsol": 3.52, "RPBE": 2.7}, "agreement": "The methods agree on the sign of the boundary's energy, and span 12% of r²SCAN's value. The methods agree on the sign of the work of separation, and span 26% of r²SCAN's value.", "r²SCAN_form": {"about": "A bond joins unlike atoms within 3.27 Å, so any between like atoms go uncounted. An atom is disturbed if its nearest shells, of twelve or more atoms, lie, as a root mean square, over a tenth of the shortest bond from their places in either grain. A hole's radius is the distance from its middle to the nearest nucleus. Counts are for one boundary.", "excess_volume_A3_per_A2": 0.34, "repeat_in_coincidence_cells": 1, "repeat's_area_A2": 44.9, "the_boundary's_plane_is": "no mirror or glide plane", "disturbed_atoms_per_nm2": 35.6, "net_bonds_missing_per_nm2": 15.6, "bonds_cut_in_separation_per_nm2": 15.6, "shortest_distances_A": {"bicrystal": {"Si–Si": 2.39, "Si–W": 2.37, "W–W": 3.09}, "bulk": {"Si–Si": 2.58, "Si–W": 2.61, "W–W": 3.21}}, "roomiest_hole's_radius_A": {"bicrystal": 2.13, "bulk": 1.74}}, "r²SCAN_sites": {"about": "The 12 most disturbed of the boundary's unlike sites, and then the bulk's.", "columns": ["element", "height_over_the_boundary_A", "in_each_repeat", "bonds", "shortest_bond_A", "mean_bond_A", "voronoi_volume_A3", "bader_charge_e"], "rows": [["Si", -0.94, 1, 4, 2.57, 2.62, 14.2, -0.09], ["Si", 0.42, 1, 5, 2.37, 2.53, 13.4, -0.07], ["W", -0.72, 1, 8, 2.37, 2.52, 13.8, 0.02], ["W", 0.59, 1, 9, 2.49, 2.61, 14.7, 0.16], ["Si", 0.82, 1, 3, 2.55, 2.66, 14.0, -0.05], ["Si", -0.36, 1, 4, 2.46, 2.6, 15.0, -0.09], ["Si", 1.23, 1, 5, 2.44, 2.58, 15.3, -0.06], ["Si", -1.3, 1, 5, 2.49, 2.57, 14.7, -0.09], ["Si", -2.03, 1, 5, 2.52, 2.7, 14.9, -0.12], ["Si", 2.08, 1, 4, 2.54, 2.6, 14.1, -0.1], ["Si", 1.7, 1, 4, 2.55, 2.59, 15.2, -0.07], ["W", 1.54, 1, 9, 2.39, 2.6, 13.7, 0.11], ["W", "bulk", null, 10, 2.61, 2.61, 13.4, 0.1], ["Si", "bulk", null, 5, 2.61, 2.61, 13.4, -0.05]]}, "r²SCAN_other_forms": [{"repeat_in_coincidence_cells": 1, "boundary_energy_J_m2": 2.354, "excess_volume_A3_per_A2": 0.64}, {"repeat_in_coincidence_cells": 2, "boundary_energy_J_m2": 2.412, "excess_volume_A3_per_A2": 0.6}], "r²SCAN_structure": {"about": "The relaxed bicrystal, in Cartesian Å. One boundary lies at z = 12.89, and the other at about 0.", "cell": [[4.542, 0.0, 0.0], [-2.271, 9.886, 0.0], [0.0, 0.0, 25.773]], "atoms": ["Si 2.51 6.73 0.42", "W 2.80 4.20 0.59", "Si 3.30 1.71 0.82", "Si 0.72 8.87 1.23", "W 0.45 6.23 1.54", "Si 0.55 3.69 1.70", "Si 0.75 1.00 2.08", "W -1.65 8.32 2.41", "Si 2.75 5.73 2.71", "Si 2.87 3.14 2.96", "W 2.96 0.55 3.24", "Si 0.62 7.82 3.58", "Si 0.55 5.19 3.88", "W 0.61 2.62 4.15", "Si 0.65 0.02 4.45", "Si -1.67 7.31 4.78", "W 2.85 4.71 5.08", "Si 2.88 2.12 5.35", "Si 0.63 9.39 5.67", "W 0.60 6.79 5.97", "Si 0.59 4.20 6.27", "Si 0.61 1.59 6.57", "W -1.65 8.88 6.86", "Si 2.86 6.28 7.17", "Si 2.86 3.67 7.47", "W 2.89 1.07 7.73", "Si 0.62 8.35 8.06", "Si 0.57 5.76 8.39", "W 0.59 3.17 8.69", "Si 0.64 0.57 8.95", "Si -1.66 7.87 9.28", "W 2.83 5.23 9.53", "Si 2.87 2.65 9.84", "Si 2.94 0.05 10.14", "W 0.62 7.33 10.47", "Si 0.48 4.84 10.85", "Si 0.65 2.06 11.06", "W -1.55 9.40 11.32", "Si 2.87 6.83 11.59", "Si 2.56 4.15 11.95", "W 2.90 1.62 12.17", "Si 0.88 9.00 12.53", "Si -0.24 3.15 13.31", "W -0.53 5.69 13.48", "Si -1.03 8.17 13.70", "Si 1.55 1.01 14.11", "W 1.82 3.65 14.43", "Si 1.72 6.19 14.58", "Si 1.52 8.88 14.96", "W 3.92 1.57 15.30", "Si -0.48 4.16 15.59", "Si -0.60 6.74 15.84", "W -0.69 9.34 16.13", "Si 1.65 2.06 16.46", "Si 1.72 4.70 16.77", "W 1.66 7.27 17.04", "Si 1.62 9.87 17.34", "Si 3.94 2.57 17.67", "W -0.58 5.18 17.97", "Si -0.61 7.77 18.24", "Si 1.64 0.49 18.55", "W 1.67 3.10 18.86", "Si 1.68 5.69 19.15", "Si 1.66 8.30 19.45", "W 3.92 1.01 19.75", "Si -0.59 3.61 20.05", "Si -0.59 6.22 20.36", "W -0.62 8.81 20.62", "Si 1.65 1.54 20.94", "Si 1.70 4.13 21.28", "W 1.68 6.72 21.58", "Si 1.63 9.32 21.84", "Si 3.93 2.01 22.16", "W -0.56 4.65 22.41", "Si -0.60 7.23 22.73", "Si -0.67 9.84 23.02", "W 1.65 2.55 23.36", "Si 1.79 5.04 23.74", "Si 1.62 7.83 23.95", "W 3.82 0.48 24.21", "Si -0.59 3.05 24.48", "Si -0.29 5.73 24.84", "W -0.63 8.27 25.06", "Si 1.39 0.89 25.41"]}, "run_times": ["search for the boundary's low forms, on the learned potential NEP89 (in LAMMPS) and the learned potential PET-MAD, 2 runs: 652 to 674 s each on 16 vCPUs (AMD EPYC).", "r²SCAN relaxation of the bulk, in our DFT code (3 atoms): 136 s on 16 vCPUs (AMD EPYC).", "r²SCAN relaxation of one form of the boundary, with single points of it and of the perfect crystal, in our DFT code, 3 runs (84 atoms): 239 to 348 s each on 16 vCPUs (AMD EPYC).", "r²SCAN relaxation of one form of the boundary, with single points of it and of the perfect crystal, in our DFT code, 3 runs (168 atoms): 260 to 366 s each on 32 vCPUs (AMD EPYC).", "r²SCAN single points of the bicrystal and the perfect crystal, in our DFT code, 2 runs (84 atoms): 519 to 904 s each on 16 vCPUs (AMD EPYC).", "search for the weakest cut, on the learned potential PET-MAD (84 atoms): 107 s on 16 vCPUs (AMD EPYC).", "r²SCAN relaxation and single point of the cleaved cell, in our DFT code, 2 runs (84 atoms): 975 to 2,008 s each on 16 vCPUs (AMD EPYC, Intel Xeon).", "PBEsol relaxation of the bulk, in our DFT code (3 atoms): 106 s on 16 vCPUs (AMD EPYC).", "PBEsol single points of the bicrystal and the perfect crystal, in our DFT code (84 atoms): 377 s on 16 vCPUs (AMD EPYC).", "PBEsol single point of the cleaved cell, in our DFT code (84 atoms): 398 s on 16 vCPUs (AMD EPYC).", "RPBE relaxation of the bulk, in our DFT code (3 atoms): 105 s on 16 vCPUs (AMD EPYC).", "RPBE single points of the bicrystal and the perfect crystal, in our DFT code (84 atoms): 591 s on 16 vCPUs (Intel Xeon).", "RPBE single point of the cleaved cell, in our DFT code (84 atoms): 1,259 s on 16 vCPUs (Intel Xeon).", "r²SCAN single points of the bicrystal and the perfect crystal, in our DFT code (168 atoms): 1,386 s on 32 vCPUs (Intel Xeon)."]}